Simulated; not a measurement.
{"formula": "HfVB2", "space_group": "Amm2", "property": "orbital make-up of the electronic states", "method": {"name": "r²SCAN, with Löwdin's projections of the states", "program": "our DFT code", "known_error": "In our tests on 61 crystals, our DFT code and VASP agreed within 0.05 eV on a centre and 1 point on a share nine times in ten, but another choice of orbitals often changes a share by 10 to 60% of itself, and typically moves a centre by 0.1 eV, or by 0.3 for an early metal's d and 0.7 for a metal's p."}, "notes": ["Our DFT code projects the states on free atoms' orbitals, made orthogonal by Löwdin's method, and our own script averages over energy, so counts and shares are approximate.", "A shell's centre is the mean energy of the middle 80% of its filled states, over all its element's atoms, and its marks are the means around their 10% and 90% points. Its count includes its share of the bonds, so a formally empty shell has one too.", "Energies are from the Fermi level, and states are counted down to −17 eV. A shell may have gaps between its marks, so its centre is a mean and needn't be a level. Weight in a distant band can pull a mark far out, and the centre too.", "Densities of states are of both spins, and are converged to about 5%, except beside narrow peaks and in dips. Those at the Fermi level are averaged over about 0.1 eV, so beside a steep edge they take in its tail.", "The rest of the states lies in shells that aren't named, such as most elements' outer s, or in no orbital, as between the atoms. Most metals' empty p shells aren't projected on, so their neighbours' counts and shares take in part of that weight.", "These states are calculated without spin–orbit coupling, which would split Hf 5d."], "caution": "The crystal's structure or ground state is in some doubt; see the notes after the results.", "values": {"filled_shells": {"Hf 5d": {"electrons_per_atom": 3.0, "centre_eV": -2.74, "lower_mark_eV": -7.5, "upper_mark_eV": -0.6}, "V 3d": {"electrons_per_atom": 3.8, "centre_eV": -1.8, "lower_mark_eV": -4.9, "upper_mark_eV": -0.4}, "B 2p": {"electrons_per_atom": 2.6, "centre_eV": -3.92, "lower_mark_eV": -8.2, "upper_mark_eV": -1.6}}, "states_at_the_fermi_level_per_eV_per_atom": 0.36, "mean_states_per_eV_per_atom_in_ranges_from_the_fermi_level": {"−1.5 to 0 eV": 0.55, "−0.3 to 0 eV": 0.4, "0 to 0.3 eV": 0.35, "0 to 1.5 eV": 0.35}, "shares_at_the_fermi_level_percent": {"V 3d": 59, "Hf 5d": 29, "B 2p": 8, "the rest": 4}, "states_at_the_fermi_level_per_eV_per_atom_of_its_element": {"Hf 5d": 0.42, "V 3d": 0.85, "B 2p": 0.059}}, "structure": {"cell": {"a": 3.079, "b": 3.251, "c": 8.787}, "sites": [["Hf", "2a", 0, 0, 0], ["V", "2b", 0.5, 0, 0.2882], ["B", "2a", 0, 0, 0.714], ["B", "2b", 0.5, 0, 0.6083]], "relaxed_in": "r²SCAN", "starting_structure": "a guess, made by putting other elements into a structure that a learned potential had relaxed, and scaling its cell"}, "ground_state": {"method": "r²SCAN", "program": "our DFT code", "energy_above_hull_meV_per_atom": 94, "magnetic_order": "antiferromagnetic"}, "notes_on_the_results": {"notes": ["Within 1.5 eV of the Fermi level the density of states, per eV and atom and averaged over about 0.1 eV, is highest (0.92) at −1.00 eV. It stays above half of that from −1.23 to −0.48 eV. Within 1.5 eV of the Fermi level it is lowest (0.19) at +0.75 eV.", "The remaining notes are on the crystal's structure and ground state.", "Only some starts reach its moments, and DFT often gives such a metal moments that the real one lacks, so this one's may not be real."]}, "run_times": {"this_property": ["Our DFT code, r²SCAN single point with density of states (8 atoms, 8×8×8 k-mesh, 15×15×15 k-mesh for the density of states, spin-polarised): 75 s on 16 vCPUs (AMD EPYC)."]}}